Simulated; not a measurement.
{"property": "how strain changes a point defect's energies", "host": "crystalline InGaZnO4 with Ga and Zn ordered", "formula": "InGaZnO4", "defect": "Si on a site of Ga paired with an interstitial O", "symbol": "Si_Ga–O_i", "method": "Plane-wave PAW DFT, in a supercell of 168 sites with one k-point away from Γ, Gaussian smearing of 0.01 eV and no symmetry, at 0 K and without vibrations, dispersion or spin–orbit coupling. Each charge starts from its own lowest site, structure and spin, which a search of many sites, rebonded shapes and random moves had found in r²SCAN and HSE06, without strain and with an older build. HSE06 relaxed the atoms to 0.005 eV/Å without strain, and to 0.01 at each strain of the series. DD-r²SCAN, r²SCAN and HSEsol each moved the atoms again, without strain. Each method has its own lattice and elastic constants, and its cutoff's middle is 510 eV in HSE06, 570 eV in DD-r²SCAN, 570 eV in r²SCAN and 570 eV in HSEsol. DD-r²SCAN is a dielectric-dependent global hybrid on r²SCAN, whose 24.7% of exact exchange is the inverse of r²SCAN's optical permittivity. Each relaxed cell was searched for lower electronic states, with an open shell's net spin held. A strained one starts from the unstrained structure and magnetic order, so another form may come lower under strain. Dipoles come from the stress less the perfect supercell's, averaged over the defect's own symmetry. Charged formation energies have Kumagai and Oba's correction, with r²SCAN's static permittivity and its slope in the strain. Their dipoles take the band edge's own slope, in place of the program's estimated offset.", "known_error": "Against measurements, and as a share of their mean size, HSE06 missed the volumes of 12 dopants in Si, Ge, GaAs and diamond by 20% on average, the pressure shifts of 16 levels in Si, Ge, GaAs and InP by 19%, and the traceless dipoles of 6 defects in Si and diamond by 26%, with every clear sign right. Most of those levels' shifts are largely the band's own. No other host was checked, and so no oxide or nitride.", "definitions": "Strain and stress are positive in tension. The conventional cell's a lies along x and its b in the plane of x and y, and tensors are listed as xx, yy, zz, yz, xz and xy. The elastic dipole is minus the formation energy's slope in the strain, with the atoms' chemical potentials fixed. The relaxation volume is that energy's slope in the pressure, where 1 Å³ is 6.24 meV/GPa. It's the crystal's change of volume at a fixed number of sites. An atom's listed neighbours are only its nearest, and may leave out bonds that are over about a tenth longer. A charged defect's values depend on where its electrons go, and have the Fermi level tied to the valence band's top unless they name the conduction band. Where a strain splits either edge, dipoles and slopes take its mean, while the series takes the highest valence state and the lowest conduction one. Under biaxial strain the crystal is a film on the named plane with a free face, and under uniaxial stress a bar along the named direction with free sides, both by linear elasticity. The values hold only for the printed form and its copies under the host's symmetry. Any form on an unlike site or along an unlike bond wasn't strained, though it can lie close in energy and have slopes of the other sign.", "notes": ["At the charge +2: In the search this pair lay above its separated parts at every Fermi level, so it isn't bound, and would last only while they can't move.", "All the methods share a supercell and k-point that needn't have the host's symmetry. Where an unpaired electron has nearly equal orbitals to choose from, that can pick one or turn the dipole.", "r²SCAN has no value for the charge +2, since a carrier spread over the supercell."], "host_crystal": {"space_group": "P2/m", "a_b_c_Å": {"HSE06": [5.751, 3.292, 8.862], "DD-r²SCAN": [5.718, 3.272, 8.774], "r²SCAN": [5.758, 3.296, 8.828], "HSEsol": [5.709, 3.269, 8.758]}, "β_in_HSE06_degrees": 103.1, "volume_per_atom_Å3": {"HSE06": 11.67, "DD-r²SCAN": 11.42, "r²SCAN": 11.65, "HSEsol": 11.37}, "bulk_modulus_GPa": {"HSE06": 171, "DD-r²SCAN": 189, "r²SCAN": 176, "HSEsol": 187}, "elastic_constants_in_HSE06_GPa": {"C11": 278, "C12": 146, "C13": 133, "C15": 8, "C22": 283, "C23": 132, "C25": -10, "C33": 206, "C35": 2, "C44": 73, "C46": -11, "C55": 71, "C66": 66}, "band_gap_eV": {"HSE06": 3.03, "DD-r²SCAN": 4.2, "r²SCAN": 1.79, "HSEsol": 3.04}, "gap_under_pressure_meV_per_GPa": {"HSE06": 23.1, "DD-r²SCAN": 23.0, "r²SCAN": 19.7, "HSEsol": 22.7}, "dipole_to_add_per_unit_charge_for_the_conduction_band_in_HSE06_eV": [6.1, 8.3, 1.0, 0.0, 0.0, 0.0]}, "states": [{"charge": 2, "net_spin_μB": 1, "structure_in_HSE06": {"point_group_within_0.04_Å": "m", "in_words": "One Si has 4 O at 1.67 to 1.74 Å and 1 O at 1.93 Å, and lies 0.46 Å from a site of Ga, which in the perfect crystal has 5 neighbours at a mean 1.95 Å. One O has 1 O at 1.29 Å and 1 Si at 1.93 Å, and lies 0.66 Å from a site of O, which in the perfect crystal has 4 neighbours at a mean 2.15 Å. One O has 1 O at 1.29 Å and 2 In at 2.26 to 2.27 Å, and lies 0.73 Å from a site of O, which in the perfect crystal has 4 neighbours at a mean 2.15 Å. The host's other largest moves are In by 0.37 Å and In by 0.35 Å. The largest moments, in μB, are 0.45 on O and 0.41 on O.", "nearest_atoms_Å": ["O 0.51 0.00 -0.45", "O -0.66 0.00 -1.01", "Si 0.16 0.00 1.45", "O 1.83 0.00 1.46", "O -0.68 -1.44 1.24", "O -0.68 1.43 1.24", "O 0.10 0.00 3.19", "In -1.00 1.76 -2.40", "In -1.00 -1.75 -2.39"]}, "Bader_charges_and_volumes_in_HSE06": "Si +3.29 e and 2.8 Å³; O -0.47 e and 10.2 Å³; O -0.41 e and 9.7 Å³; the perfect host's Ga +1.99 e and 8.0 Å³; the perfect host's In +1.98 e and 11.6 Å³; the perfect host's O -1.33 e and 13.1 Å³; the perfect host's Zn +1.35 e and 9.8 Å³", "elastic_dipole_eV": {"HSE06": [7.7, -0.5, 19.5, 0.0, 5.1, 0.0], "DD-r²SCAN": [8.0, -0.4, 20.7, 0.0, 5.2, 0.0], "HSEsol": [7.7, -0.4, 20.3, 0.0, 5.0, 0.0]}, "relaxation_volume_Å3": {"HSE06": 11.1, "DD-r²SCAN": 10.3, "HSEsol": 10.0}, "relaxation_volume_with_the_Fermi_level_at_the_conduction_band_Å3": {"HSE06": 18.5, "DD-r²SCAN": 17.6, "HSEsol": 17.3}, "slopes_of_the_formation_energy": {"meV_per_%_of_biaxial_strain": {"(0 0 1)": {"HSE06": 176, "DD-r²SCAN": 176, "HSEsol": 173}}, "meV_per_%_of_strain_under_uniaxial_stress": {"[1 0 0]": {"HSE06": 16, "DD-r²SCAN": 10, "HSEsol": 11}}}}, {"charge": 1, "net_spin_μB": 0, "structure_in_HSE06": {"point_group_within_0.1_Å": "m", "in_words": "One Si has 5 O at 1.70 to 1.81 Å, and lies 0.33 Å from a site of Ga, which in the perfect crystal has 5 neighbours at a mean 1.95 Å. One O has 1 O at 1.41 Å, 1 Si at 1.76 Å and 1 In at 2.27 Å, and lies 0.77 Å from a site of O, which in the perfect crystal has 4 neighbours at a mean 2.15 Å. One O has 1 O at 1.41 Å and 2 In at 2.11 Å, and lies 0.70 Å from a site of O, which in the perfect crystal has 4 neighbours at a mean 2.15 Å.", "nearest_atoms_Å": ["O 0.55 0.00 -0.34", "O -0.68 0.00 -1.03", "Si 0.13 0.00 1.37", "O 1.82 0.00 1.55", "O -0.76 -1.45 1.29", "O -0.76 1.45 1.29", "O 0.05 0.00 3.18", "In -1.03 -1.71 -2.21", "In -1.04 1.72 -2.21", "In 2.02 0.00 -2.08"]}, "Bader_charges_and_volumes_in_HSE06": "Si +3.30 e and 2.8 Å³; O -0.84 e and 10.7 Å³; O -0.70 e and 10.1 Å³", "elastic_dipole_eV": {"HSE06": [6.1, -1.7, 9.3, 0.0, 4.9, 0.0], "DD-r²SCAN": [6.3, -1.6, 10.5, 0.0, 5.2, 0.0], "r²SCAN": [6.5, -1.0, 10.5, 0.0, 4.7, 0.0], "HSEsol": [6.2, -1.6, 10.5, 0.0, 5.0, 0.0]}, "relaxation_volume_Å3": {"HSE06": 5.5, "DD-r²SCAN": 5.4, "r²SCAN": 5.8, "HSEsol": 5.3}, "relaxation_volume_with_the_Fermi_level_at_the_conduction_band_Å3": {"HSE06": 9.2, "DD-r²SCAN": 9.0, "r²SCAN": 9.0, "HSEsol": 9.0}, "slopes_of_the_formation_energy": {"meV_per_%_of_biaxial_strain": {"(0 0 1)": {"HSE06": 72, "DD-r²SCAN": 78, "r²SCAN": 71, "HSEsol": 78}}, "meV_per_%_of_strain_under_uniaxial_stress": {"[1 0 0]": {"HSE06": -18, "DD-r²SCAN": -19, "r²SCAN": -18, "HSEsol": -18}}}}, {"charge": -1, "net_spin_μB": 0, "structure_in_HSE06": {"point_group_within_0.1_Å": "1", "in_words": "One Si has 4 O at 1.66 to 1.72 Å and 1 O at 1.89 Å, and lies 0.17 Å from a site of Ga, which in the perfect crystal has 5 neighbours at a mean 1.95 Å. One O lies between the sites, with 1 Si at 1.66 Å and 1 Zn at 1.93 Å. One O lies between the sites, with 1 Si at 1.70 Å, 1 Ga at 1.83 Å and 1 Zn at 2.02 Å. A site of O, which in the perfect crystal has 4 neighbours at a mean 2.04 Å, is empty, with 1 Si at 1.86 Å, 1 Ga at 2.06 Å, 1 Zn at 2.08 Å and 1 Zn at 2.25 Å from its middle. The host's other largest moves are O by 0.67 Å, O by 0.64 Å, O by 0.36 Å and In by 0.34 Å.", "nearest_atoms_Å": ["Si -0.39 -0.94 0.25", "O 0.97 -0.32 -0.47", "O -1.08 0.61 0.34", "O -1.86 -1.47 -0.41", "O -0.34 -1.10 1.96", "Ga -0.61 2.37 0.12", "O 0.39 -2.63 -0.06", "Zn 2.57 0.57 0.13", "Zn -3.09 0.72 0.13", "Zn 0.65 0.54 -2.36", "O -2.43 2.60 -0.34", "O -0.45 -1.05 -2.76", "In -0.37 -1.00 -5.14"]}, "Bader_charges_and_volumes_in_HSE06": "Si +3.30 e and 2.8 Å³; O -1.52 e and 12.7 Å³; O -1.48 e and 11.6 Å³", "elastic_dipole_eV": {"HSE06": [5.5, 10.4, -3.3, 2.0, -0.5, -0.4], "DD-r²SCAN": [5.4, 10.7, -3.7, 2.0, -0.4, 0.2], "r²SCAN": [4.7, 9.3, -3.8, 1.9, -0.1, -0.1], "HSEsol": [5.3, 10.1, -3.6, 1.9, -0.4, 0.0]}, "relaxation_volume_Å3": {"HSE06": 1.9, "DD-r²SCAN": 1.9, "r²SCAN": 1.7, "HSEsol": 2.0}, "relaxation_volume_with_the_Fermi_level_at_the_conduction_band_Å3": {"HSE06": -1.8, "DD-r²SCAN": -1.8, "r²SCAN": -1.4, "HSEsol": -1.7}, "slopes_of_the_formation_energy": {"meV_per_%_of_biaxial_strain": {"(0 0 1)": {"HSE06": -201, "DD-r²SCAN": -206, "r²SCAN": -188, "HSEsol": -198}}, "meV_per_%_of_strain_under_uniaxial_stress": {"[1 0 0]": {"HSE06": -38, "DD-r²SCAN": -32, "r²SCAN": -31, "HSEsol": -33}}}}], "levels": [{"transition": "(+2/+1)", "above_the_valence_band_eV": {"HSE06": 0.4, "DD-r²SCAN": 0.82, "HSEsol": 0.27}, "growth_of_its_distance_from_the_valence_band_meV_per_GPa": {"HSE06": -35, "DD-r²SCAN": -31, "HSEsol": -29}, "growth_of_its_distance_from_the_conduction_band_meV_per_GPa": {"HSE06": 58, "DD-r²SCAN": 54, "HSEsol": 52}}, {"transition": "(+1/-1)", "above_the_valence_band_eV": {"HSE06": 2.15, "DD-r²SCAN": 2.61, "r²SCAN": 1.05, "HSEsol": 2.11}, "growth_of_its_distance_from_the_valence_band_meV_per_GPa": {"HSE06": -11, "DD-r²SCAN": -11, "r²SCAN": -13, "HSEsol": -10}, "growth_of_its_distance_from_the_conduction_band_meV_per_GPa": {"HSE06": 34, "DD-r²SCAN": 34, "r²SCAN": 33, "HSEsol": 33}}], "agreement_of_the_methods": "Each of the defect's volumes and slopes has 3 to 4 methods. Of the 16 that aren't close to zero, they agree on every sign, and their range is a median 10% of the largest size. They agree on the order of the charges' volumes.", "series_in_HSE06": {"hydrostatic_pressure": {"volume_change_%": [-1.5, 0.0, 1.5], "pressure_GPa": [2.68, 0.0, -2.45], "band_gap_eV": [3.092, 3.032, 2.974], "charge_+2": {"change_in_formation_energy_meV": [179, 0, -175], "the_same_at_the_conduction_band_meV": [298, 0, -292], "mean_distance_from_Si_to_its_4_nearest_O_Å": [1.686, 1.69, 1.694], "mean_distance_from_O_to_its_1_nearest_O_Å": [1.29, 1.291, 1.292]}, "charge_+1": {"change_in_formation_energy_meV": [92, 0, -85], "the_same_at_the_conduction_band_meV": [151, 0, -144], "mean_distance_from_Si_to_its_5_nearest_O_Å": [1.729, 1.735, 1.741], "mean_distance_from_O_to_its_1_nearest_O_Å": [1.407, 1.409, 1.412]}, "charge_-1": {"change_in_formation_energy_meV": [28, 0, -34], "mean_distance_from_Si_to_its_4_nearest_O_Å": [1.69, 1.694, 1.697], "mean_distance_from_O_to_its_1_nearest_Si_Å": [1.673, 1.677, 1.68]}, "(+2/+1)_above_the_valence_band_eV": [0.315, 0.403, 0.493], "(+1/-1)_above_the_valence_band_eV": [2.122, 2.154, 2.179]}, "biaxial_strain_on_(0 0 1)": {"strain_%": [-2.0, -1.0, 0.0, 1.0, 2.0], "stress_GPa": [-5.47, -2.64, 0.0, 2.47, 4.77], "volume_change_per_unit_strain": 0.71, "band_gap_eV": [3.303, 3.166, 3.032, 2.904, 2.783], "rise_of_the_valence_top_beyond_its_mean_slope_meV": [0, 0, 0, -1, -5], "charge_+2": {"change_in_formation_energy_meV": [-398, -188, 0, 165, 305], "the_same_at_the_conduction_band_meV": [143, 79, 0, -92, -194], "mean_distance_from_Si_to_its_4_nearest_O_Å": [1.681, 1.686, 1.69, 1.693, 1.695], "mean_distance_from_O_to_its_1_nearest_O_Å": [1.291, 1.291, 1.291, 1.291, 1.29]}, "charge_+1": {"change_in_formation_energy_meV": [-162, -76, 0, 66, 120], "the_same_at_the_conduction_band_meV": [109, 58, 0, -63, -130], "mean_distance_from_Si_to_its_5_nearest_O_Å": [1.733, 1.734, 1.735, 1.736, 1.736], "mean_distance_from_O_to_its_1_nearest_O_Å": [1.41, 1.41, 1.409, 1.408, 1.408]}, "charge_-1": {"change_in_formation_energy_meV": [397, 201, 0, -202, -404], "mean_distance_from_Si_to_its_4_nearest_O_Å": [1.696, 1.695, 1.694, 1.692, 1.69], "mean_distance_from_O_to_its_1_nearest_Si_Å": [1.672, 1.675, 1.677, 1.679, 1.679]}, "(+2/+1)_above_the_valence_band_eV": [0.639, 0.515, 0.403, 0.303, 0.217], "(+1/-1)_above_the_valence_band_eV": [2.433, 2.292, 2.154, 2.02, 1.891]}, "uniaxial_stress_along_[1 0 0]": {"strain_%": [-1.0, 0.0, 1.0], "stress_GPa": [-1.73, 0.0, 1.7], "volume_change_per_unit_strain": 0.24, "band_gap_eV": [3.063, 3.032, 3.002], "charge_+2": {"change_in_formation_energy_meV": [-18, 0, 14], "the_same_at_the_conduction_band_meV": [43, 0, -47], "mean_distance_from_Si_to_its_4_nearest_O_Å": [1.689, 1.69, 1.69], "mean_distance_from_O_to_its_1_nearest_O_Å": [1.291, 1.291, 1.291]}, "charge_+1": {"change_in_formation_energy_meV": [18, 0, -20], "the_same_at_the_conduction_band_meV": [48, 0, -50], "mean_distance_from_Si_to_its_5_nearest_O_Å": [1.735, 1.735, 1.735], "mean_distance_from_O_to_its_1_nearest_O_Å": [1.41, 1.409, 1.409]}, "charge_-1": {"change_in_formation_energy_meV": [36, 0, -39], "mean_distance_from_Si_to_its_4_nearest_O_Å": [1.694, 1.694, 1.693], "mean_distance_from_O_to_its_1_nearest_Si_Å": [1.676, 1.677, 1.678]}, "(+2/+1)_above_the_valence_band_eV": [0.438, 0.403, 0.369], "(+1/-1)_above_the_valence_band_eV": [2.163, 2.154, 2.144]}}, "run_times": ["HSE06 relaxation and search for lower states of the perfect supercell, in the DFT code (168 atoms): 39 s on one H100.", "HSE06 relaxation and search for lower states, in the DFT code, 3 runs (169 atoms): 33 to 44 s each on one H100.", "HSE06 relaxations and searches for lower states under strain of the perfect supercell, in the DFT code, 3 runs (168 atoms): 62 to 110 s each on one H200.", "HSE06 relaxations and searches for lower states under strain, in the DFT code, 2 runs (169 atoms): 222 to 237 s each on one H200.", "HSE06 relaxations and searches for lower states under strain, in the DFT code (169 atoms): 210 s on one H100.", "DD-r²SCAN relaxation and search for lower states of the perfect supercell, in the DFT code (168 atoms): 48 s on one H200.", "DD-r²SCAN relaxation and search for lower states, in the DFT code, 3 runs (169 atoms): 41 to 49 s each on one H200.", "r²SCAN relaxation and search for lower states of the perfect supercell, in the DFT code (168 atoms): 88 s on 16 vCPUs (AMD EPYC).", "r²SCAN relaxation and search for lower states, in the DFT code, 3 runs (169 atoms): 148 to 441 s each on 16 vCPUs (AMD EPYC).", "HSEsol relaxation and search for lower states of the perfect supercell, in the DFT code (168 atoms): 53 s on one H200.", "HSEsol relaxation and search for lower states, in the DFT code, 3 runs (169 atoms): 45 to 52 s each on one H200."]}